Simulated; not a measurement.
{"material": "F-43m SiGe(110) on I-42d ZnCN₂(110)", "family": "junctions of semiconductors and insulators", "design": {"substrate": "ZnCN2", "film": "SiGe", "fit": 1}, "method": "One abrupt interface between two stoichiometric slabs in vacuum, at 0 K, with the film strained to the substrate. Indices are on the axes of each space group's standard setting. Each crystal was relaxed beforehand in r²SCAN+rVV10 in VASP. The learned potential PET-MAD ranked its faces and endings, and with D3 chose the arrangement, and but for magnetic metals and some other magnets set the film's thinning and inner displacements and each slab's far face, which DFT holds as they are. r²SCAN+rVV10 in our DFT code (PAW, 480 eV, dipole correction) relaxed up to 6 Å on each side of the interface, and the same atoms of each slab alone, for up to three pairs of endings. The values are those of the pair with the highest work of separation less the cost of its two cuts, which is the potential's less what the bare slabs gain in DFT. Band edges are those of the unstrained bulk crystals in HSE06, plus any spin–orbit shift from r²SCAN in VASP, lined up by the atoms' potentials in each slab's middle, and followed to the interface along any field there.", "check_against_measurements": {"summary": "The valence offsets were compared with published measurements on 103 pairs, whatever face was measured, and the conduction offsets on 40, many of them derived from measured gaps. They were 0.91 and 0.93 eV off (root mean square). Half of the valence offsets were within 0.38 eV, but 19 missed by over 1 eV, and the worst by 3.9 eV. Sorted afterwards, those with a face that is said to be made neutral by a partly filled plane, or with a warning of a field, did no better than predicting no change, and those with a gap of over 6 eV were about 1.2 eV off. The work and the dipole are unchecked. About a fifth of the library was added after this comparison: most of its magnets, ordered alloys and semimetals, every crystal of over 24 atoms, and those with Pr, Nd or a noble gas.", "properties": {"valence offset": {"bar": "missed, with a mean error in a change of 0.92 eV, against a bar of 0.35 and 1.76 for predicting no change", "least_change_taken_as_resolved": "0.95 eV"}, "conduction offset": {"bar": "missed, with a mean error in a change of 0.70 eV, against a bar of 0.35 and 1.42 for predicting no change", "least_change_taken_as_resolved": "0.95 eV"}}}, "known_limit": "Our DFT code often warns that a k-mesh, which is shifted off Γ, lacks the crystal's symmetry. For 107 bulk crystals with that warning, the HSE06 gaps were within 0.1 eV of VASP's. Its effect on the slabs is untested.", "warnings": ["Nothing tests how far the two crystals would react in time, or whether this interface could be grown. Other faces, endings or oxygen contents can give very different values."], "caution": "Some of these results are doubtful; see the notes after them.", "substrate": {"formula": "ZnCN2", "space_group": "I-42d", "lattice_lengths_A": [8.693, 8.693, 5.449], "face": "(110)", "cells_in_the_ending": 1, "outer_planes_before_relaxing": "N, ZnC at 0.5 Å, N₂ at 0.8 Å, ZnC at 1.1 Å", "on_the_relaxed_bare_face": "each element's outermost atom lies at a depth of 0.0 Å for N, 0.3 Å for C and 0.9 Å for Zn", "hse06_gap_eV": 4.92, "r2scan_rvv10_gap_without_spin_orbit_coupling_eV": 3.79, "spin_orbit_coupling_included": true, "bare_ionisation_energy_eV": 7.4, "bare_electron_affinity_eV": 2.48}, "film": {"formula": "SiGe", "space_group": "F-43m", "lattice_lengths_A": [5.53, 5.53, 5.53], "face": "(110)", "cells_in_the_ending": 1, "outer_planes_before_relaxing": "SiGe, SiGe at 2.0 Å", "on_the_relaxed_bare_face": "each element's outermost atom lies at a depth of 0.0 Å for Ge and 0.7 Å for Si", "note": "The lattice lengths are the unstrained crystal's, and the bare levels the strained film's.", "hse06_gap_eV": 1.01, "r2scan_rvv10_gap_without_spin_orbit_coupling_eV": 0.72, "spin_orbit_coupling_included": true, "bare_ionisation_energy_eV": 5.13, "bare_electron_affinity_eV": 4.12}, "fit": "3 cells of SiGe(110) on 2 of ZnCN₂(110), with [001] along [001], in 67.0 Å² and 174 atoms; the film is strained by +4.8% and −1.5% in the plane and −0.3% along its normal", "values": {"valence_offset_eV": 1.94, "conduction_offset_eV": -1.97, "work_of_separation_J_per_m2": 0.99, "shortest_distance_across_A": 1.83, "interface_dipole_eV": -0.33, "alignment": "straddling (type I), with the lower conduction edge in SiGe and the higher valence edge in SiGe"}, "standard_errors": {}, "definitions": {"valence_offset_eV": "The film's valence edge less the substrate's.", "conduction_offset_eV": "The film's conduction edge less the substrate's.", "work_of_separation_J_per_m2": "The energy to part the interface into two relaxed slabs, with the film still strained.", "shortest_distance_across_A": "The shortest distance between an atom of the substrate and one of the film.", "interface_dipole_eV": "How far joining raises the film's levels against the substrate's, from where a common vacuum level puts them."}, "search": ["the learned potential PET-MAD, with D3's dispersion, relaxed 32 placings, and has a work of separation of 0.97 J/m² for this one", "ZnCN₂ ends, before relaxing and in one cell of its face, in N, ZnC at 0.5 Å, N₂ at 0.8 Å, ZnC at 1.1 Å", "SiGe ends, before relaxing and in one cell of its face, in SiGe, SiGe at 2.0 Å", "the far face of SiGe, away from the interface, is capped with hydrogen, which the count of atoms includes"], "other_endings": [], "bonding": "shortest distance across 1.83 Å (Si–N, the film's atom first); contacts within 1.17 times their covalent radii and 0.7 Å of both atoms' shortest: Si–N 1.5 per nm² at 1.83 Å, Ge–N 1.5 per nm² at 2.06 Å, Si–Zn 1.5 per nm² at 2.37 Å, Ge–Zn 1.5 per nm² at 2.41 Å", "structure": {"cell_A": [[5.449, 0.0, 0.0], [0.0, 12.293, 0.0], [0.0, 0.0, 56.0]], "symbols": "N C Zn N N Zn C N N C Zn N N Zn C N N C Zn N N Zn C N N C Zn N N Zn C N N C Zn N N Zn C N N C Zn N N Zn C N N C Zn N N Zn C N N C Zn N N Zn C N N C Zn N N Zn C N N C Zn N N Zn C N N C Zn N N Zn C N N C Zn N N Zn C N Ge Si Ge Si Ge Si Ge Si Ge Si Ge Si Ge Si Ge Si Ge Si Ge Si Ge Si Ge Si H H Ge Si Ge Si Ge Si Ge Si Ge Si Ge Si Ge Si Ge Si Ge Si Ge Si Ge Si Ge Si H H Ge Si Ge Si Ge Si Ge Si Ge Si Ge Si Ge Si Ge Si Ge Si Ge Si Ge Si Ge Si H H", "substrate_atoms": 96, "positions_from_the_learned_potential_A": [[3.7, 1.43, 7.32], [4.8, 1.83, 7.55], [0.6, 4.11, 8.14], [0.51, 2.26, 7.76], [4.52, 5.27, 8.07], [2.04, 1.15, 8.2], [3.39, 4.94, 8.43], [2.29, 4.68, 8.86], [2.24, 1.42, 10.25], [3.36, 1.14, 10.65], [2.04, 4.97, 10.85], [4.48, 0.79, 11.0], [0.43, 3.85, 11.1], [0.66, 1.84, 11.34], [4.77, 4.22, 11.46], [3.67, 4.55, 11.86], [0.93, 1.61, 13.33], [2.04, 1.95, 13.71], [3.41, 4.33, 13.84], [3.16, 2.33, 14.05], [1.8, 5.41, 14.2], [4.77, 1.26, 14.4], [0.68, 5.02, 14.54], [5.02, 4.69, 14.92], [5.02, 1.46, 16.4], [0.68, 1.13, 16.79], [4.77, 4.89, 16.92], [1.8, 0.74, 17.12], [3.16, 3.81, 17.27], [3.41, 1.82, 17.48], [2.04, 4.2, 17.61], [0.93, 4.53, 17.99], [3.64, 1.6, 19.47], [4.75, 1.91, 19.86], [0.67, 4.27, 19.95], [0.42, 2.29, 20.19], [4.5, 5.34, 20.38], [2.03, 1.22, 20.52], [3.4, 4.93, 20.71], [2.29, 4.56, 21.07], [2.26, 1.45, 22.54], [3.38, 1.12, 22.92], [1.9, 4.9, 22.98], [4.49, 0.74, 23.25], [0.19, 3.92, 23.42], [0.65, 1.82, 23.68], [4.55, 4.16, 23.87], [3.39, 4.33, 24.3], [0.98, 7.58, 7.32], [2.07, 7.97, 7.55], [3.33, 10.26, 8.14], [3.23, 8.4, 7.76], [1.79, 11.42, 8.07], [4.77, 7.3, 8.2], [0.67, 11.08, 8.43], [5.01, 10.82, 8.86], [4.97, 7.56, 10.25], [0.64, 7.28, 10.65], [4.77, 11.12, 10.85], [1.76, 6.94, 11.0], [3.15, 9.99, 11.1], [3.39, 7.99, 11.34], [2.05, 10.37, 11.46], [0.94, 10.69, 11.86], [3.65, 7.76, 13.33], [4.77, 8.1, 13.71], [0.68, 10.48, 13.84], [0.43, 8.48, 14.05], [4.52, 11.55, 14.2], [2.04, 7.4, 14.4], [3.41, 11.17, 14.54], [2.29, 10.83, 14.92], [2.29, 7.61, 16.4], [3.41, 7.27, 16.79], [2.04, 11.04, 16.92], [4.52, 6.89, 17.12], [0.43, 9.96, 17.27], [0.68, 7.96, 17.48], [4.77, 10.35, 17.61], [3.65, 10.68, 17.99], [0.91, 7.72, 19.48], [2.03, 8.05, 19.84], [3.41, 10.42, 19.97], [3.15, 8.43, 20.15], [1.81, 11.52, 20.32], [4.74, 7.34, 20.52], [0.7, 11.14, 20.65], [5.04, 10.8, 21.04], [5.02, 7.62, 22.53], [0.72, 7.29, 22.81], [4.73, 11.05, 23.0], [1.86, 6.9, 23.03], [3.02, 10.04, 23.1], [3.47, 7.99, 23.65], [1.94, 10.3, 23.57], [0.85, 10.48, 24.16], [4.2, 0.03, 47.42], [0.04, 2.08, 47.43], [1.46, 10.27, 45.51], [2.78, 0.03, 45.51], [4.18, 0.03, 43.56], [0.06, 10.27, 43.56], [1.46, 10.27, 41.61], [2.78, 0.02, 41.61], [4.18, 0.02, 39.66], [0.06, 10.27, 39.66], [1.46, 10.27, 37.71], [2.78, 0.02, 37.71], [4.18, 0.02, 35.76], [0.06, 10.27, 35.76], [1.46, 10.27, 33.82], [2.78, 0.02, 33.82], [4.18, 0.02, 31.87], [0.06, 10.27, 31.87], [1.46, 10.27, 29.9], [2.78, 0.03, 29.93], [4.26, 0.05, 28.03], [0.03, 10.26, 27.96], [1.55, 10.25, 26.09], [2.66, 0.08, 26.34], [3.31, 0.04, 48.68], [0.91, 2.08, 48.65], [4.2, 4.13, 47.42], [0.04, 6.18, 47.43], [1.46, 2.08, 45.51], [2.78, 4.13, 45.51], [4.18, 4.12, 43.56], [0.06, 2.08, 43.56], [1.46, 2.07, 41.61], [2.78, 4.12, 41.61], [4.18, 4.12, 39.66], [0.06, 2.07, 39.66], [1.46, 2.07, 37.71], [2.78, 4.12, 37.71], [4.18, 4.12, 35.76], [0.06, 2.07, 35.76], [1.46, 2.07, 33.82], [2.78, 4.12, 33.82], [4.18, 4.12, 31.87], [0.06, 2.07, 31.87], [1.47, 2.09, 29.92], [2.8, 4.12, 29.88], [4.19, 4.12, 27.91], [0.11, 2.1, 27.93], [1.44, 2.06, 25.94], [2.71, 4.17, 25.97], [3.31, 4.13, 48.68], [0.91, 6.18, 48.65], [4.2, 8.23, 47.42], [0.04, 10.28, 47.43], [1.46, 6.18, 45.51], [2.78, 8.23, 45.51], [4.18, 8.22, 43.56], [0.06, 6.17, 43.56], [1.46, 6.17, 41.61], [2.78, 8.22, 41.61], [4.18, 8.22, 39.66], [0.06, 6.17, 39.66], [1.46, 6.17, 37.71], [2.78, 8.22, 37.71], [4.18, 8.22, 35.76], [0.06, 6.17, 35.76], [1.46, 6.17, 33.82], [2.78, 8.22, 33.82], [4.18, 8.22, 31.87], [0.06, 6.17, 31.87], [1.45, 6.16, 29.93], [2.78, 8.22, 29.92], [4.16, 8.21, 27.97], [0.03, 6.17, 28.0], [1.45, 6.22, 26.15], [2.87, 8.15, 25.96], [3.31, 8.23, 48.68], [0.91, 10.28, 48.65]], "relaxed_positions_A": [[3.7, 1.43, 7.32], [4.8, 1.83, 7.55], [0.6, 4.11, 8.14], [0.51, 2.26, 7.76], [4.52, 5.27, 8.07], [2.04, 1.15, 8.2], [3.39, 4.94, 8.43], [2.29, 4.68, 8.86], [2.24, 1.42, 10.25], [3.36, 1.14, 10.65], [2.04, 4.97, 10.85], [4.48, 0.79, 11.0], [0.43, 3.85, 11.1], [0.66, 1.84, 11.34], [4.77, 4.22, 11.46], [3.67, 4.55, 11.86], [0.93, 1.61, 13.33], [2.04, 1.95, 13.71], [3.41, 4.33, 13.84], [3.16, 2.33, 14.05], [1.8, 5.41, 14.2], [4.77, 1.26, 14.4], [0.68, 5.02, 14.54], [5.02, 4.69, 14.92], [5.02, 1.46, 16.4], [0.68, 1.13, 16.79], [4.77, 4.89, 16.92], [1.8, 0.74, 17.12], [3.16, 3.81, 17.27], [3.41, 1.82, 17.48], [2.04, 4.2, 17.61], [0.93, 4.53, 17.99], [3.64, 1.61, 19.47], [4.75, 1.93, 19.86], [0.67, 4.31, 19.98], [0.41, 2.31, 20.19], [4.49, 5.37, 20.38], [2.03, 1.25, 20.53], [3.39, 4.95, 20.73], [2.28, 4.57, 21.11], [2.24, 1.43, 22.54], [3.35, 1.1, 22.93], [1.85, 4.95, 23.05], [4.46, 0.73, 23.29], [0.14, 3.89, 23.33], [0.62, 1.83, 23.68], [4.53, 4.13, 23.83], [3.39, 4.32, 24.32], [0.98, 7.58, 7.32], [2.07, 7.97, 7.55], [3.33, 10.26, 8.14], [3.23, 8.4, 7.76], [1.79, 11.42, 8.07], [4.77, 7.3, 8.2], [0.67, 11.08, 8.43], [5.01, 10.82, 8.86], [4.97, 7.56, 10.25], [0.64, 7.28, 10.65], [4.77, 11.12, 10.85], [1.76, 6.94, 11.0], [3.15, 9.99, 11.1], [3.39, 7.99, 11.34], [2.05, 10.37, 11.46], [0.94, 10.69, 11.86], [3.65, 7.76, 13.33], [4.77, 8.1, 13.71], [0.68, 10.48, 13.84], [0.43, 8.48, 14.05], [4.52, 11.55, 14.2], [2.04, 7.4, 14.4], [3.41, 11.17, 14.54], [2.29, 10.83, 14.92], [2.29, 7.61, 16.4], [3.41, 7.27, 16.79], [2.04, 11.04, 16.92], [4.52, 6.89, 17.12], [0.43, 9.96, 17.27], [0.68, 7.96, 17.48], [4.77, 10.35, 17.61], [3.65, 10.68, 17.99], [0.93, 7.71, 19.47], [2.04, 8.07, 19.83], [3.41, 10.45, 19.99], [3.16, 8.46, 20.12], [1.8, 11.54, 20.31], [4.74, 7.37, 20.53], [0.69, 11.16, 20.66], [5.03, 10.84, 21.06], [5.1, 7.7, 22.5], [0.81, 7.36, 22.73], [4.74, 11.03, 23.05], [1.95, 6.96, 22.89], [3.03, 10.03, 23.12], [3.56, 7.99, 23.69], [1.94, 10.3, 23.57], [0.87, 10.49, 24.19], [4.25, 0.01, 47.41], [0.09, 2.06, 47.42], [1.5, 10.25, 45.5], [2.82, 0.0, 45.5], [4.22, 0.0, 43.55], [0.1, 10.25, 43.55], [1.5, 10.24, 41.6], [2.83, -0.0, 41.6], [4.23, -0.0, 39.65], [0.1, 10.24, 39.65], [1.5, 10.24, 37.7], [2.83, -0.0, 37.7], [4.23, -0.0, 35.75], [0.1, 10.24, 35.75], [1.5, 10.24, 33.8], [2.83, -0.0, 33.8], [4.23, -0.0, 31.86], [0.1, 10.24, 31.85], [1.5, 10.23, 29.88], [2.8, 0.0, 29.93], [4.29, 0.01, 28.01], [0.03, 10.2, 27.96], [1.58, 10.18, 26.1], [2.6, 0.07, 26.41], [3.36, 0.01, 48.67], [0.96, 2.06, 48.64], [4.25, 4.11, 47.41], [0.09, 6.16, 47.42], [1.5, 2.05, 45.5], [2.82, 4.1, 45.5], [4.22, 4.1, 43.55], [0.1, 2.05, 43.55], [1.5, 2.05, 41.6], [2.83, 4.09, 41.6], [4.23, 4.09, 39.65], [0.1, 2.04, 39.65], [1.5, 2.05, 37.7], [2.83, 4.09, 37.7], [4.23, 4.09, 35.75], [0.1, 2.04, 35.75], [1.5, 2.05, 33.8], [2.83, 4.09, 33.8], [4.23, 4.09, 31.86], [0.1, 2.04, 31.85], [1.5, 2.06, 29.9], [2.85, 4.1, 29.87], [4.23, 4.13, 27.88], [0.14, 2.07, 27.93], [1.47, 2.1, 25.92], [2.72, 4.22, 26.01], [3.36, 4.11, 48.67], [0.96, 6.16, 48.64], [4.25, 8.2, 47.41], [0.09, 10.25, 47.42], [1.5, 6.15, 45.5], [2.82, 8.2, 45.5], [4.22, 8.2, 43.55], [0.1, 6.15, 43.55], [1.5, 6.14, 41.6], [2.83, 8.19, 41.6], [4.23, 8.19, 39.65], [0.1, 6.14, 39.65], [1.5, 6.14, 37.7], [2.83, 8.19, 37.7], [4.23, 8.19, 35.75], [0.1, 6.14, 35.75], [1.5, 6.14, 33.8], [2.83, 8.19, 33.8], [4.23, 8.19, 31.86], [0.1, 6.14, 31.85], [1.49, 6.14, 29.91], [2.83, 8.18, 29.9], [4.17, 8.14, 27.93], [0.13, 6.14, 27.96], [1.27, 6.16, 25.9], [2.84, 8.04, 25.94], [3.36, 8.21, 48.67], [0.96, 10.25, 48.64]], "largest_force_eV_per_A": 0.061}, "notes_on_the_results": {"warnings": ["Alone, the slab of SiGe has states deep in its gap, as a face that isn't fully reconstructed does. Its bare levels, the dipole and the work may therefore be far from a real surface's, and so may the line-up where the crystals hardly bond."]}, "run_times": ["structure search with the learned potential PET-MAD and D3 (174 atoms): 490 s on 16 vCPUs (AMD EPYC).", "r²SCAN+rVV10 potentials and edges of a bulk crystal in our DFT code, 2 runs (2 to 16 atoms): 3 to 10 s each on 16 vCPUs (AMD EPYC).", "HSE06 band edges of a bulk crystal in our DFT code, 2 runs (2 to 16 atoms): 4 to 15 s each on 16 vCPUs (AMD EPYC).", "r²SCAN+rVV10 relaxation of a slab in our DFT code, 3 runs (78 to 174 atoms): 89 to 564 s each on 16 vCPUs (AMD EPYC, Intel Xeon).", "r²SCAN+rVV10 single point of a slab in our DFT code, 3 runs (78 to 174 atoms): 30 to 112 s each on 16 vCPUs (AMD EPYC)."]}